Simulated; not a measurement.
{"title": "Diffusion of Cl through OsAl, as an interstitial", "series": ["Cl in intermetallic compounds, between the sites", "Light impurities in OsAl, between the sites"], "method": "Plane-wave PAW DFT in VASP 6.6.1, in a neutral periodic cell of the ideal crystal, of fixed size, with no spin–orbit coupling. The supercells have no spin, though PBEsol tested the guest's main structures for a moment. The learned potentials PET-MAD-S 1.6 and PET-OMat-S 1.0 proposed structures and shaped the optimiser's steps, and give none of the values. r²SCAN relaxed them with quicker settings: a coarse 2×2×2 k-mesh, a smearing of 0.2 eV, a cutoff of 400 eV, and softer PAW datasets, some with fewer semicore shells. Those also gave the guest's force constants, by central differences with the host held still. Its final energies are single points at 500 eV, with the recommended or harder datasets, on a 5×5×5 mesh in the coarse mesh's density (Harris's energy), extrapolated from a smearing of 0.1 eV to none. For those each structure was given any symmetry that it had within 0.1 Å, and stretched to those datasets' lattice, which was relaxed at 800 eV. r²SCAN+rVV10, PBEsol and RPBE gave single points at those structures on the coarse mesh, stretched to each one's own lattice (for r²SCAN+rVV10 only to first order, by the pressure), and take r²SCAN's correction for the mesh and its force constants. Each relaxed its own gases and elements.", "search": "Between them the potentials found 10 forms and tried 70 paths. r²SCAN's runs on those that could matter numbered 8 for single points, 1 for relaxations and 1 for searches for saddles. Each new saddle that converged was followed down to its ends. Twenty random cases were searched again, harder and from another seed but with the same potentials. They gave no path that was over 0.02 eV (1%) lower. The guest may push out a host atom that stays near, but the crystal has no other defect. In a real film, grain boundaries are often much faster than the lattice.", "definitions": "A migration barrier is the highest saddle of the lowest path found on which the guest can travel without end in those directions, over its lowest form. Directions are on the conventional cell's three axes. The diffusivity is a lone interstitial's, from harmonic transition-state theory for each hop found, summed over the crystal's network of them. It counts only the guest's own vibrations, and leaves out the host's, tunnelling, recrossing, expansion, melting and changes of phase. The theory fails where a barrier is under a few kT, and an error of 0.1 eV is 0.75 decades at 400 °C. The activation energy and D₀ are those of the tangent to ln D against 1/kT. The permeability is the interstitials' steady flux times a film's thickness, with 1 bar of each named gas on one side and no guest on the other. It assumes a dilute solution, surfaces in equilibrium with the gases, and that no compound of the guest forms, so under a reactive gas it's only a coefficient, to be scaled down to the guest's real activity. A relaxation volume is the defect's swelling of the crystal at a fixed shape: the rise in the cell's pressure times its volume, over the bulk modulus for an even scaling of the perfect crystal. A free crystal's can differ much where the crystal is anisotropic or its atoms shift under pressure, and a small one even in sign. The strain energy is roughly what the even swelling would release, and hasn't been taken off.", "known_errors": "We found no sound measurement for this sort of guest and host, so these values are unchecked. In tests, a still finer mesh moved barriers by up to 0.04 eV (3%) in eight cases, harder datasets at 600 eV by up to 0.01 eV (1%) in six, and a self-consistent density by as much in five. The fine mesh's own correction can be 0.2 eV (about 10%), so the path that the coarse one chose may not be quite the lowest. The cell's size wasn't tested. Relaxation volumes come from the coarse mesh, and were up to 12% off for five interstitials, and probably about 20% for copper's vacancy, though one doubtful test gave 50%. A hop that seemed to lie well under the highest had only one single point, which can miss its top.", "doubts": ["Some of these results are doubtful; see the notes after them."], "host": {"name": "OsAl", "structure": "CsCl type", "space_group": "Pm-3m (221)", "r²SCAN lattice constants, Å": [2.998, 2.998, 2.998], "r²SCAN bulk modulus, under a uniform stretch with no relaxation, GPa": 260, "supercell": "108 sites, about 13 Å or more from their images", "formation energy, eV per atom": {"r²SCAN": -0.48, "r²SCAN+rVV10": -0.46, "PBEsol": -0.37, "RPBE": -0.39}, "r²SCAN mean Bader charges, e": {"Os": -2.2, "Al": 2.2}}, "traps": "In r²SCAN, the Al vacancy binds this guest by 4.55 eV. That vacancy isn't a plain one: when alone a host atom takes another element's site, and with the guest a host atom takes another element's site. In r²SCAN, the Os vacancy binds this guest by 4.47 eV. With vacancies in equilibrium, r²SCAN has at most about 10^-24 of the guests as interstitials at 400 °C. So a measured diffusivity would be that much lower, unless the guest moves faster with vacancies, which wasn't calculated. Such traps lower the effective diffusivity, but not the steady permeation by interstitials.", "values": {"migration barrier in all three dimensions, eV": {"static": {"r²SCAN": 1.05, "r²SCAN+rVV10": 1.07, "PBEsol": 1.0, "RPBE": 0.78}, "with zero-point energies": {"r²SCAN": 1.03, "r²SCAN+rVV10": 1.06, "PBEsol": 0.99, "RPBE": 0.77}}, "agreement": "r²SCAN, r²SCAN+rVV10, PBEsol and RPBE put the lowest static barrier from 0.78 to 1.07 eV, a spread of 28% of r²SCAN's value.", "diffusivity": {"log₁₀ D, with D in m²/s": {"100 °C": {"r²SCAN": -20.5, "r²SCAN+rVV10": -20.9, "PBEsol": -19.9, "RPBE": -16.9}, "400 °C": {"r²SCAN": -14.2, "r²SCAN+rVV10": -14.4, "PBEsol": -13.8, "RPBE": -12.2}, "800 °C": {"r²SCAN": -11.3, "r²SCAN+rVV10": -11.4, "PBEsol": -11.1, "RPBE": -10.0}}, "activation energy at 400 °C, eV": {"r²SCAN": 1.05, "r²SCAN+rVV10": 1.08, "PBEsol": 1.0, "RPBE": 0.78}, "log₁₀ D₀ at 400 °C, with D₀ in m²/s": {"r²SCAN": -6.4, "r²SCAN+rVV10": -6.4, "PBEsol": -6.4, "RPBE": -6.4}}, "log₁₀ of the permeability, in atoms m⁻¹ s⁻¹": {"under Cl₂": {"100 °C": {"r²SCAN": -77.7, "r²SCAN+rVV10": -75.9, "PBEsol": -72.6, "RPBE": -76.8}, "400 °C": {"r²SCAN": -35.2, "r²SCAN+rVV10": -34.2, "PBEsol": -32.4, "RPBE": -34.7}, "800 °C": {"r²SCAN": -15.4, "r²SCAN+rVV10": -14.8, "PBEsol": -13.7, "RPBE": -15.1}}, "under HCl and H₂": {"100 °C": {"r²SCAN": -91.0, "r²SCAN+rVV10": -89.1, "PBEsol": -85.4, "RPBE": -89.3}, "400 °C": {"r²SCAN": -42.8, "r²SCAN+rVV10": -41.7, "PBEsol": -39.7, "RPBE": -41.8}, "800 °C": {"r²SCAN": -20.3, "r²SCAN+rVV10": -19.7, "PBEsol": -18.4, "RPBE": -19.7}}}}, "the lowest form, in r²SCAN": {"form": "The guest lies 1.5 Å from the nearest site, which is one of Al.", "guest's nearest atoms' distances, Å": {"Al": [2.11, 2.11], "Os": [2.27, 2.27, 2.27, 2.27]}, "guest's Bader charge, e": -1.01, "guest's Bader volume, Å³": 13.1, "quanta of the guest's vibrations, meV": [45, 45, 47], "relaxation volume, Å³": 20.2, "strain energy of the fixed cell, eV": 0.23, "atoms around the guest (x y z from it, Å)": "Al 0.00 2.11 0.00; Al 0.00 -2.11 0.00; Os -1.61 0.00 1.61; Os 1.61 0.00 -1.61; Os -1.61 0.00 -1.61; Os 1.61 0.00 1.61; Al 0.00 -1.56 3.01; Al -3.01 -1.56 0.00; Al 0.00 1.56 -3.01; Al 3.01 1.56 0.00; Al 0.00 -1.56 -3.01; Al 3.01 -1.56 0.00; Al 0.00 1.56 3.01; Al -3.01 1.56 0.00"}, "the highest saddle for travel in all three dimensions, in r²SCAN": {"on a hop in which": "the guest moves 1.28 Å", "form": "The guest lies 1.59 Å from the nearest site, which is one of Os.", "guest's nearest atoms' distances, Å": {"Al": [2.08, 2.41, 2.41], "Os": [2.17, 2.17]}, "guest's Bader charge, e": -1.06, "guest's Bader volume, Å³": 14.3, "quanta of the guest's vibrations across the path, meV": [52, 61], "relaxation volume, Å³": 24.2, "strain energy of the fixed cell, eV": 0.33, "atoms around the guest (x y z from it, Å)": "Al 0.00 1.47 1.47; Os -2.05 -0.49 -0.49; Os 2.05 -0.49 -0.49; Al 0.00 -2.06 1.25; Al 0.00 1.25 -2.06; Al 0.00 -1.96 -1.96; Os 1.52 -0.39 2.62; Os -1.52 -0.39 2.62; Os 1.52 2.62 -0.39; Os -1.52 2.62 -0.39; Al -3.02 1.22 1.22; Al 3.02 1.22 1.22"}, "path": {"about": "These hops can be repeated without end, with any steps between forms that differ by under 0.35 Å, which are taken to have no barrier and aren't listed. Energies here are r²SCAN's with the quicker settings, which can be 0.1 eV or more off, over form A, which is the lowest. A form with no energy wasn't fully relaxed in DFT, and its shape may be a learned potential's.", "forms": {"A": {"energy, eV": 0.0, "form": "The guest lies 1.5 Å from the nearest site, which is one of Al.", "guest's nearest atoms' distances, Å": {"Al": [2.11, 2.11], "Os": [2.27, 2.27, 2.27, 2.27]}}, "B": {"energy, eV": null, "form": "The guest lies 1.61 Å from the nearest site, which is one of Al.", "guest's nearest atoms' distances, Å": {"Al": [2.12, 2.12], "Os": [2.21, 2.23, 2.57, 2.64]}}}, "hops": [{"from": "A", "to": "B", "top, eV": null, "note": "No saddle was shown to join these forms. The path is a learned potential's or a straight one, which DFT checked only by single points."}, {"from": "B", "to": "B", "in which": "the guest moves 1.28 Å", "top, eV": 1.26}, {"from": "B", "to": "A", "top, eV": null, "note": "No saddle was shown to join these forms. The path is a learned potential's or a straight one, which DFT checked only by single points."}]}, "notes_on_the_results": {"doubts": ["The fixed cell holds 0.33 eV of strain with the highest saddle, and in a larger one its energy would probably be lower by half of that or more.", "With the quicker settings, which chose the path, r²SCAN's barrier was 1.26 eV."]}, "run_times": ["a perfect crystal, relaxed in r²SCAN in VASP, 4 runs (1 to 2 atoms): 27 to 137 s each on 32 vCPUs (AMD EPYC).", "a perfect crystal, relaxed in PBEsol in VASP, 3 runs (1 to 2 atoms): 27 to 79 s each on 32 vCPUs (AMD EPYC).", "a perfect crystal, relaxed in RPBE in VASP, 3 runs (1 to 2 atoms): 27 to 114 s each on 32 vCPUs (AMD EPYC, Intel Xeon).", "a perfect crystal, relaxed in r²SCAN+rVV10 in VASP, 3 runs (1 to 2 atoms): 52 to 134 s each on 32 vCPUs (AMD EPYC, Intel Xeon).", "a reference gas, relaxed in r²SCAN in VASP, with its vibrations, 3 runs (2 atoms): 197 to 272 s each on 16 vCPUs (AMD EPYC).", "a reference gas, relaxed in PBEsol in VASP, with its vibrations, 3 runs (2 atoms): 118 to 195 s each on 16 vCPUs (AMD EPYC).", "a reference gas, relaxed in RPBE in VASP, with its vibrations, 3 runs (2 atoms): 90 to 118 s each on 16 vCPUs (AMD EPYC).", "a reference gas, relaxed in r²SCAN+rVV10 in VASP, with its vibrations, 3 runs (2 atoms): 550 to 918 s each on 16 vCPUs (AMD EPYC).", "single points in r²SCAN and r²SCAN+rVV10 in VASP, with Bader charges by critic2, and r²SCAN's levels on the fine mesh, 3 runs (108 to 109 atoms): 2,619 to 3,229 s each on 32 vCPUs (AMD EPYC, Intel Xeon).", "a PBEsol single point in VASP, on the coarse mesh, 3 runs (108 to 109 atoms): 424 to 783 s each on 16 vCPUs (AMD EPYC, Intel Xeon).", "a RPBE single point in VASP, on the coarse mesh, 3 runs (108 to 109 atoms): 465 to 850 s each on 16 vCPUs (AMD EPYC, Intel Xeon).", "a search for forms and paths with the learned potential PET-MAD-S 1.6, which only proposes structures (109 atoms): 805 s on 8 vCPUs (AMD EPYC).", "a search for forms and paths with the learned potential PET-OMat-S 1.0, which only proposes structures (109 atoms): 298 s on 8 vCPUs (Intel Xeon).", "the choice of the next runs, with any further paths from the learned potential PET-MAD-S 1.6, 4 runs: 1 to 3 s each on 4 vCPUs (AMD EPYC).", "a r²SCAN single point in VASP, to screen a proposed structure, 8 runs (109 atoms): 516 to 1,071 s each on 16 vCPUs (AMD EPYC, Intel Xeon).", "a r²SCAN relaxation in VASP, with the guest's force constants (109 atoms): 2,180 s on 32 vCPUs (Intel Xeon).", "a r²SCAN search for a saddle in VASP, with the guest's force constants and a descent to its ends (109 atoms): 3,648 s on 32 vCPUs (AMD EPYC).", "PBEsol single points in VASP, with and without spin, 2 runs (109 atoms): 1,689 to 1,878 s each on 16 vCPUs (AMD EPYC)."]}